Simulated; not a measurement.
{"material": "Fm-3m Pt(100) on Fm-3m AgBr(100)", "family": "metals on semiconductors and insulators", "design": {"substrate": "AgBr", "film": "Pt", "fit": 1}, "method": "One abrupt interface between two stoichiometric slabs in vacuum, at 0 K, with the film strained to the substrate. Indices are on the axes of each space group's standard setting. Each crystal was relaxed beforehand in r²SCAN+rVV10 in VASP. The learned potential PET-MAD ranked its faces and endings, and with D3 chose the arrangement, and but for magnetic metals and some other magnets set the film's thinning and inner displacements and each slab's far face, which DFT holds as they are. r²SCAN+rVV10 in our DFT code (PAW, 480 eV, dipole correction) relaxed up to 6 Å on each side of the interface, and the same atoms of each slab alone, for up to three pairs of endings. The values are those of the pair with the highest work of separation less the cost of its two cuts, which is the potential's less what the bare slabs gain in DFT. Band edges are those of the unstrained bulk crystals in HSE06, plus any spin–orbit shift from r²SCAN in VASP, lined up by the atoms' potentials in each slab's middle, and followed to the interface along any field there.", "check_against_measurements": {"summary": "The barriers were compared with published measurements on 249 pairs, whatever face was measured and with a pair's two barriers related by its measured gap, and were 0.45 eV off for electrons and 0.53 for holes (root mean square), with the largest misses on wide gaps. Their differences between two substrates under one metal beat predicting none, though for electrons only narrowly without the gaps of over 5 eV, but those between two metals on one substrate didn't: they were 0.44 eV off against 0.38, though 70% of those measured at 0.2 eV or more had the right sign. The works were compared with those of 62 pairs, mostly from liquid drops on ceramics or glass and then raised by 28% (the median by which the solid metals' calculated surface energies exceed their liquids' measured surface tensions), and were 0.76 J/m² too high on average, most of all on nitrides, SiC and diamond, and their differences were worse than predicting none (1.04 against 0.54 J/m²). The dipole is unchecked. Where two metals' barriers were calculated to differ by 0.65 eV or more, the measured difference was typically a third of that, so a ranking of metals is the calculation's, and may not hold in real contacts. The 25 electron barriers that were calculated at 0.6 eV or less, with 1.5 eV or more for holes, were 0.5 eV too low on average. About a fifth of the library was added after this comparison: most of its magnets, ordered alloys and semimetals, every crystal of over 24 atoms, and those with Pr, Nd or a noble gas. Eleven electron barriers with those metals, seven of them Cr's, were then 0.77 eV off, or 0.43 without Cr on BN, which was 2.2 eV too low. Three more were stopped unfinished.", "properties": {"electron barrier": {"bar": "missed, with an error in a change of substrate of 0.63 eV, against a bar of 0.40 and 1.31 for predicting no change", "least_change_taken_as_resolved": "0.65 eV"}, "hole barrier": {"bar": "missed, with an error in a change of substrate of 0.80 eV, against a bar of 0.40 and 1.71 for predicting no change", "least_change_taken_as_resolved": "0.8 eV"}}, "failed": {"a barrier's change between two metals on one substrate": "an error of 0.44 eV, against a bar of 0.40 and 0.38 for predicting no change", "work of separation": "an error in a change of 1.04 J/m², against a bar of 0.45 and 0.54 for predicting no change"}}, "known_limit": "Against measurements of liquid metals on crystals with a gap, this method's works of separation did worse than predicting no change. They are those of ideal, clean faces, and can be many times the measured ones, above all on diamond, SiC and nitrides. Our DFT code often warns that a k-mesh, which is shifted off Γ, lacks the crystal's symmetry. For 107 bulk crystals with that warning, the HSE06 gaps were within 0.1 eV of VASP's. Its effect on the slabs is untested.", "warnings": ["Nothing tests how far the two crystals would react in time, or whether this interface could be grown. Other faces, endings or oxygen contents can give very different values."], "substrate": {"formula": "AgBr", "space_group": "Fm-3m", "lattice_lengths_A": [5.74, 5.74, 5.74], "face": "(100)", "cells_in_the_ending": 1, "outer_planes_before_relaxing": "AgBr, AgBr at 2.9 Å", "on_the_relaxed_bare_face": "each element's outermost atom lies at a depth of 0.0 Å for Br and 0.4 Å for Ag", "hse06_gap_eV": 1.94, "r2scan_rvv10_gap_without_spin_orbit_coupling_eV": 1.24, "spin_orbit_coupling_included": true, "bare_ionisation_energy_eV": 6.06, "bare_electron_affinity_eV": 4.12}, "film": {"formula": "Pt", "space_group": "Fm-3m", "lattice_lengths_A": [3.935, 3.935, 3.935], "face": "(100)", "cells_in_the_ending": 1, "outer_planes_before_relaxing": "Pt, Pt at 2.0 Å", "note": "The lattice lengths are the unstrained crystal's, and the bare levels the strained film's.", "bare_work_function_eV": 5.76}, "fit": "2 cells of Pt(100) on 1 of AgBr(100), with [010] along [011], in 16.5 Å² and 28 atoms; the film is strained by +3.1% and +3.1% in the plane and −5.3% along its normal", "values": {"electron_barrier_eV": 1.32, "hole_barrier_eV": 0.63, "work_of_separation_J_per_m2": 1.48, "shortest_distance_across_A": 2.83, "interface_dipole_eV": 0.33}, "standard_errors": {}, "definitions": {"electron_barrier_eV": "The substrate's conduction edge less the Fermi level.", "hole_barrier_eV": "The Fermi level less the substrate's valence edge.", "work_of_separation_J_per_m2": "The energy to part the interface into two relaxed slabs, with the film still strained.", "shortest_distance_across_A": "The shortest distance between an atom of the substrate and one of the film.", "interface_dipole_eV": "How far joining raises the film's levels against the substrate's, from where a common vacuum level puts them."}, "search": ["the learned potential PET-MAD, with D3's dispersion, relaxed 32 placings, and has a work of separation of 1.58 J/m² for this one", "AgBr ends, before relaxing and in one cell of its face, in AgBr, AgBr at 2.9 Å"], "other_endings": [], "bonding": "shortest distance across 2.83 Å (Pt–Ag, the film's atom first); contacts within 1.17 times their covalent radii and 0.7 Å of both atoms' shortest: Pt–Ag 24.3 per nm² at 2.83 Å", "structure": {"cell_A": [[4.059, 0.0, 0.0], [0.0, 4.059, 0.0], [0.0, 0.0, 46.08]], "symbols": "Ag Br Ag Br Ag Br Ag Br Ag Br Ag Br Ag Br Ag Br Pt Pt Pt Pt Pt Pt Pt Pt Pt Pt Pt Pt", "substrate_atoms": 16, "positions_from_the_learned_potential_A": [[2.03, 2.05, 7.26], [4.05, 0.02, 6.96], [0.01, 0.01, 9.82], [2.04, 2.04, 10.03], [2.03, 2.03, 12.85], [0.0, 0.0, 12.85], [0.0, 0.0, 15.72], [2.03, 2.03, 15.72], [2.03, 2.03, 18.59], [0.0, 0.0, 18.59], [0.0, 0.0, 21.46], [2.03, 2.03, 21.46], [2.0, 2.06, 24.34], [4.04, 0.03, 24.29], [0.0, 0.01, 27.92], [2.04, 2.06, 27.05], [0.01, 0.01, 39.12], [0.01, 2.04, 37.31], [0.0, 0.01, 35.45], [0.0, 2.04, 33.59], [0.0, 0.01, 31.73], [0.01, 2.04, 29.9], [2.04, 2.04, 39.12], [2.04, 0.01, 37.31], [2.03, 2.04, 35.45], [2.03, 0.01, 33.59], [2.04, 2.04, 31.73], [2.03, 0.01, 29.9]], "relaxed_positions_A": [[2.03, 2.05, 7.26], [4.05, 0.02, 6.96], [0.01, 0.01, 9.82], [2.04, 2.04, 10.03], [2.03, 2.03, 12.85], [0.0, 0.0, 12.85], [0.0, 0.0, 15.72], [2.03, 2.03, 15.72], [2.03, 2.03, 18.59], [0.0, 0.0, 18.59], [0.0, 0.0, 21.46], [2.03, 2.03, 21.46], [2.03, 2.04, 24.28], [4.06, 0.01, 24.31], [-0.0, -0.0, 27.89], [2.03, 2.05, 26.99], [-0.0, 0.0, 39.03], [-0.0, 2.03, 37.21], [-0.0, -0.0, 35.36], [-0.0, 2.03, 33.51], [-0.0, -0.0, 31.69], [-0.0, 2.03, 29.87], [2.03, 2.03, 39.03], [2.03, -0.0, 37.21], [2.03, 2.03, 35.36], [2.03, -0.0, 33.51], [2.03, 2.03, 31.69], [2.03, 0.0, 29.87]], "largest_force_eV_per_A": 0.011}, "run_times": ["structure search with the learned potential PET-MAD and D3 (28 atoms): 52 s on 16 vCPUs (Intel Xeon).", "r²SCAN+rVV10 potentials and edges of a bulk crystal in our DFT code (2 atoms): 5 s on 16 vCPUs (AMD EPYC).", "HSE06 band edges of a bulk crystal in our DFT code (2 atoms): 5 s on 16 vCPUs (AMD EPYC).", "r²SCAN+rVV10 relaxation of a slab in our DFT code, 3 runs (12 to 28 atoms): 14 to 36 s each on 16 vCPUs (AMD EPYC).", "r²SCAN+rVV10 single point of a slab in our DFT code, 3 runs (12 to 28 atoms): 9 to 40 s each on 16 vCPUs (AMD EPYC)."]}